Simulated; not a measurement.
{"material": "I4/mmm Pt₂Si(112) on R-3m B(11-20)", "family": "metals on semiconductors and insulators", "design": {"substrate": "B", "film": "Pt2Si", "fit": 1}, "method": "One abrupt interface between two stoichiometric slabs in vacuum, at 0 K, with the film strained to the substrate. Indices are on the axes of each space group's standard setting. Each crystal was relaxed beforehand in r²SCAN+rVV10 in VASP. The learned potential PET-MAD ranked its faces and endings, and with D3 chose the arrangement, and but for magnetic metals and some other magnets set the film's thinning and inner displacements and each slab's far face, which DFT holds as they are. r²SCAN+rVV10 in our DFT code (PAW, 480 eV, dipole correction) relaxed up to 6 Å on each side of the interface, and the same atoms of each slab alone, for up to three pairs of endings. The values are those of the pair with the highest work of separation less the cost of its two cuts, which is the potential's less what the bare slabs gain in DFT. Band edges are those of the unstrained bulk crystals in HSE06, plus any spin–orbit shift from r²SCAN in VASP, lined up by the atoms' potentials in each slab's middle, and followed to the interface along any field there.", "check_against_measurements": {"summary": "The barriers were compared with published measurements on 249 pairs, whatever face was measured and with a pair's two barriers related by its measured gap, and were 0.45 eV off for electrons and 0.53 for holes (root mean square), with the largest misses on wide gaps. Their differences between two substrates under one metal beat predicting none, though for electrons only narrowly without the gaps of over 5 eV, but those between two metals on one substrate didn't: they were 0.44 eV off against 0.38, though 70% of those measured at 0.2 eV or more had the right sign. The works were compared with those of 62 pairs, mostly from liquid drops on ceramics or glass and then raised by 28% (the median by which the solid metals' calculated surface energies exceed their liquids' measured surface tensions), and were 0.76 J/m² too high on average, most of all on nitrides, SiC and diamond, and their differences were worse than predicting none (1.04 against 0.54 J/m²). The dipole is unchecked. Where two metals' barriers were calculated to differ by 0.65 eV or more, the measured difference was typically a third of that, so a ranking of metals is the calculation's, and may not hold in real contacts. The 25 electron barriers that were calculated at 0.6 eV or less, with 1.5 eV or more for holes, were 0.5 eV too low on average. About a fifth of the library was added after this comparison: most of its magnets, ordered alloys and semimetals, every crystal of over 24 atoms, and those with Pr, Nd or a noble gas. Eleven electron barriers with those metals, seven of them Cr's, were then 0.77 eV off, or 0.43 without Cr on BN, which was 2.2 eV too low. Three more were stopped unfinished.", "properties": {"electron barrier": {"bar": "missed, with an error in a change of substrate of 0.63 eV, against a bar of 0.40 and 1.31 for predicting no change", "least_change_taken_as_resolved": "0.65 eV"}, "hole barrier": {"bar": "missed, with an error in a change of substrate of 0.80 eV, against a bar of 0.40 and 1.71 for predicting no change", "least_change_taken_as_resolved": "0.8 eV"}}, "failed": {"a barrier's change between two metals on one substrate": "an error of 0.44 eV, against a bar of 0.40 and 0.38 for predicting no change", "work of separation": "an error in a change of 1.04 J/m², against a bar of 0.45 and 0.54 for predicting no change"}}, "known_limit": "Against measurements of liquid metals on crystals with a gap, this method's works of separation did worse than predicting no change. They are those of ideal, clean faces, and can be many times the measured ones, above all on diamond, SiC and nitrides. Our DFT code often warns that a k-mesh, which is shifted off Γ, lacks the crystal's symmetry. For 107 bulk crystals with that warning, the HSE06 gaps were within 0.1 eV of VASP's. Its effect on the slabs is untested.", "warnings": ["Nothing tests how far the two crystals would react in time, or whether this interface could be grown. Other faces, endings or oxygen contents can give very different values."], "caution": "Some of these results are doubtful; see the notes after them.", "substrate": {"formula": "B", "space_group": "R-3m", "lattice_lengths_A": [4.896, 4.896, 12.508], "face": "(11-20)", "cells_in_the_ending": 1, "outer_planes_before_relaxing": "B₂, B₂ at 0.6 Å, B₄ at 1.4 Å, B₄ at 2.4 Å (the cut goes through a plane of B₄, and leaves it partly filled, with B₂)", "hse06_gap_eV": 2.05, "r2scan_rvv10_gap_without_spin_orbit_coupling_eV": 1.59, "spin_orbit_coupling_included": false, "bare_ionisation_energy_eV": 4.12, "bare_electron_affinity_eV": 2.07}, "film": {"formula": "Pt2Si", "space_group": "I4/mmm", "lattice_lengths_A": [3.938, 3.938, 5.954], "face": "(112)", "cells_in_the_ending": 1, "outer_planes_before_relaxing": "Pt₂Si, Pt₂Si at 2.0 Å", "on_the_relaxed_bare_face": "each element's outermost atom lies at a depth of 0.0 Å for Si and 0.1 Å for Pt", "note": "The lattice lengths are the unstrained crystal's, and the bare levels the strained film's.", "bare_work_function_eV": 5.36}, "fit": "3 cells of Pt₂Si(112) on 2 of B(11-20), with [3-1-1] along [2-201], in 70.7 Å² and 222 atoms; the film is strained by +2.3% and +1.5% in the plane and −1.8% along its normal", "values": {"electron_barrier_eV": 2.25, "hole_barrier_eV": -0.19, "work_of_separation_J_per_m2": 2.49, "shortest_distance_across_A": 2.01, "interface_dipole_eV": 1.04}, "standard_errors": {"electron_barrier_eV": 0.2, "hole_barrier_eV": 0.2, "interface_dipole_eV": 0.2}, "definitions": {"electron_barrier_eV": "The substrate's conduction edge less the Fermi level.", "hole_barrier_eV": "The Fermi level less the substrate's valence edge.", "work_of_separation_J_per_m2": "The energy to part the interface into two relaxed slabs, with the film still strained.", "shortest_distance_across_A": "The shortest distance between an atom of the substrate and one of the film.", "interface_dipole_eV": "How far joining raises the film's levels against the substrate's, from where a common vacuum level puts them.", "standard_errors": "Rough allowances for tied endings, a field in a slab, charge in r²SCAN's bands or a semimetal's gap on the k-mesh. They aren't statistical, and leave out the method's own error."}, "search": ["the learned potential PET-MAD, with D3's dispersion, relaxed 32 placings, and has a work of separation of 2.95 J/m² for this one", "B ends, before relaxing and in one cell of its face, in B₂, B₂ at 0.6 Å, B₄ at 1.4 Å, B₄ at 2.4 Å (the cut goes through a plane of B₄, and leaves it partly filled, with B₂)", "Pt₂Si ends, before relaxing and in one cell of its face, in Pt₂Si, Pt₂Si at 2.0 Å"], "other_endings": [], "bonding": "shortest distance across 2.01 Å (Si–B, the film's atom first); contacts within 1.17 times their covalent radii and 0.7 Å of both atoms' shortest: Si–B 7.1 per nm² at 2.01–2.27 Å, Pt–B 11.3 per nm² at 2.14–2.33 Å", "structure": {"cell_A": [[0.279, 7.019, 0.0], [-10.075, 0.0, 0.0], [0.0, 0.0, 43.2]], "symbols": "B B B B B B B B B B B B B B B B B B B B B B B B B B B B B B B B B B B B B B B B B B B B B B B B B B B B B B B B B B B B B B B B B B B B B B B B B B B B B B B B B B B B B B B B B B B B B B B B B B B B B B B B B B B B B B B B B B B B B B B B B B B B B B B B B B B B B B B B B B B B B B B B B B B B B B B B B B B B B B B B B B B B B B B B Pt Pt Si Pt Pt Si Pt Pt Si Pt Pt Si Pt Pt Si Pt Pt Si Pt Pt Si Pt Pt Si Pt Pt Si Pt Pt Si Pt Pt Si Pt Pt Si Pt Pt Si Pt Pt Si Pt Pt Si Pt Pt Si Pt Pt Si Pt Pt Si", "substrate_atoms": 168, "positions_from_the_learned_potential_A": [[-4.2, 3.04, 7.35], [-0.55, 3.97, 7.35], [-0.55, 2.41, 7.87], [-4.21, 4.59, 7.87], [-3.18, 3.44, 8.67], [-1.57, 3.57, 8.67], [-0.63, 5.17, 8.7], [-4.12, 1.84, 8.7], [-4.07, 4.7, 9.55], [-0.68, 2.31, 9.55], [-1.49, 6.45, 9.55], [-3.27, 0.56, 9.54], [-0.59, 4.02, 10.09], [-4.16, 2.99, 10.1], [-3.07, 5.89, 10.16], [-1.68, 1.13, 10.16], [-0.56, 6.93, 11.05], [-4.2, 0.08, 11.05], [-3.18, 1.53, 11.05], [-1.58, 5.48, 11.05], [-1.67, 1.17, 11.92], [-3.09, 5.85, 11.92], [-4.18, 2.99, 12.04], [-0.58, 4.03, 12.04], [-3.24, 0.52, 12.48], [-1.52, 6.5, 12.48], [-0.7, 2.33, 12.62], [-4.06, 4.69, 12.62], [-3.21, 3.44, 13.49], [-1.55, 3.58, 13.49], [-0.54, 5.06, 13.49], [-4.21, 1.96, 13.49], [-4.06, 4.69, 14.36], [-0.7, 2.33, 14.36], [-1.52, 6.5, 14.49], [-3.24, 0.52, 14.49], [-0.58, 4.03, 14.93], [-4.18, 2.99, 14.93], [-3.08, 5.84, 15.06], [-1.68, 1.18, 15.06], [-0.55, 6.95, 15.94], [-4.21, 0.07, 15.94], [-3.2, 1.55, 15.94], [-1.56, 5.47, 15.94], [-1.68, 1.18, 16.81], [-3.08, 5.84, 16.81], [-4.18, 2.99, 16.94], [-0.58, 4.03, 16.94], [-3.24, 0.52, 17.38], [-1.52, 6.5, 17.38], [-0.7, 2.33, 17.51], [-4.06, 4.69, 17.51], [-3.21, 3.44, 18.38], [-1.55, 3.58, 18.38], [-0.54, 5.06, 18.38], [-4.21, 1.96, 18.38], [-4.06, 4.69, 19.25], [-0.7, 2.33, 19.25], [-1.52, 6.5, 19.39], [-3.24, 0.52, 19.39], [-0.6, 4.01, 19.82], [-4.16, 3.01, 19.82], [-3.1, 5.86, 19.95], [-1.66, 1.17, 19.95], [-0.56, 6.92, 20.82], [-4.2, 0.1, 20.82], [-3.16, 1.54, 20.82], [-1.6, 5.47, 20.82], [-1.67, 1.13, 21.71], [-3.09, 5.9, 21.71], [-4.16, 3.02, 21.74], [-0.59, 3.99, 21.76], [-3.26, 0.58, 22.32], [-1.51, 6.44, 22.31], [-0.65, 2.27, 22.38], [-4.1, 4.73, 22.36], [-3.2, 3.5, 23.15], [-1.54, 3.52, 23.17], [-0.65, 5.12, 23.12], [-4.1, 1.92, 23.13], [-4.2, 4.77, 24.11], [-0.54, 2.24, 24.12], [-0.66, 3.96, 24.56], [-4.08, 3.08, 24.54], [-9.24, 3.04, 7.35], [-5.59, 3.97, 7.35], [-5.59, 2.41, 7.87], [-9.24, 4.59, 7.87], [-8.22, 3.44, 8.67], [-6.61, 3.57, 8.67], [-5.67, 5.17, 8.7], [-9.16, 1.84, 8.7], [-9.11, 4.7, 9.55], [-5.72, 2.31, 9.55], [-6.52, 6.45, 9.55], [-8.31, 0.56, 9.54], [-5.63, 4.02, 10.09], [-9.2, 2.99, 10.1], [-8.11, 5.89, 10.16], [-6.72, 1.13, 10.16], [-5.6, 6.93, 11.05], [-9.23, 0.08, 11.05], [-8.21, 1.53, 11.05], [-6.62, 5.48, 11.05], [-6.7, 1.17, 11.92], [-8.13, 5.85, 11.92], [-9.22, 2.99, 12.04], [-5.62, 4.03, 12.04], [-8.28, 0.52, 12.48], [-6.56, 6.5, 12.48], [-5.74, 2.33, 12.62], [-9.09, 4.69, 12.62], [-8.25, 3.44, 13.49], [-6.59, 3.58, 13.49], [-5.58, 5.06, 13.49], [-9.25, 1.96, 13.49], [-9.09, 4.69, 14.36], [-5.74, 2.33, 14.36], [-6.56, 6.5, 14.49], [-8.28, 0.52, 14.49], [-5.62, 4.03, 14.93], [-9.22, 2.99, 14.93], [-8.12, 5.84, 15.06], [-6.71, 1.18, 15.06], [-5.59, 6.95, 15.94], [-9.25, 0.07, 15.94], [-8.24, 1.55, 15.94], [-6.59, 5.47, 15.94], [-6.71, 1.18, 16.81], [-8.12, 5.84, 16.81], [-9.22, 2.99, 16.94], [-5.62, 4.03, 16.94], [-8.28, 0.52, 17.38], [-6.56, 6.5, 17.38], [-5.74, 2.33, 17.51], [-9.09, 4.69, 17.51], [-8.25, 3.44, 18.38], [-6.59, 3.58, 18.38], [-5.58, 5.06, 18.38], [-9.25, 1.96, 18.38], [-9.09, 4.69, 19.25], [-5.74, 2.33, 19.25], [-6.56, 6.5, 19.39], [-8.28, 0.52, 19.39], [-5.64, 4.01, 19.82], [-9.2, 3.0, 19.82], [-8.14, 5.85, 19.95], [-6.7, 1.17, 19.96], [-5.6, 6.92, 20.82], [-9.24, 0.09, 20.83], [-8.2, 1.54, 20.83], [-6.63, 5.47, 20.81], [-6.7, 1.12, 21.72], [-8.12, 5.89, 21.7], [-9.2, 3.01, 21.76], [-5.62, 3.99, 21.74], [-8.29, 0.57, 22.33], [-6.54, 6.43, 22.32], [-5.69, 2.28, 22.37], [-9.15, 4.72, 22.32], [-8.24, 3.5, 23.16], [-6.59, 3.53, 23.15], [-5.68, 5.1, 23.12], [-9.15, 1.89, 23.16], [-9.25, 4.86, 24.06], [-5.58, 2.28, 24.12], [-5.69, 3.97, 24.53], [-9.12, 3.05, 24.54], [-7.76, 0.09, 35.73], [-9.27, 2.33, 35.73], [-0.16, 0.04, 35.85], [-0.96, 1.23, 33.83], [-9.15, 5.88, 33.83], [-6.63, 5.9, 33.9], [-7.69, 0.08, 31.88], [-9.26, 2.4, 31.88], [-0.12, 0.07, 31.88], [-0.86, 1.25, 29.84], [-9.11, 5.93, 29.88], [-6.63, 5.93, 29.91], [-7.65, 0.11, 27.95], [-9.25, 2.46, 27.84], [-0.05, 0.05, 27.7], [-1.14, 1.15, 25.83], [-8.54, 6.26, 25.55], [-6.18, 5.8, 25.95], [-0.85, 4.77, 35.73], [-2.37, 7.01, 35.73], [-3.34, 4.72, 35.85], [-4.13, 5.91, 33.83], [-2.52, 3.54, 33.83], [-0.01, 3.56, 33.9], [-0.78, 4.76, 31.88], [-2.64, 0.06, 31.88], [-3.29, 4.75, 31.88], [-4.1, 5.94, 29.92], [-2.5, 3.56, 29.95], [0.03, 3.55, 29.89], [-0.86, 4.82, 28.08], [-2.63, 0.09, 27.98], [-3.35, 4.82, 27.89], [-3.72, 6.03, 25.77], [-2.43, 3.59, 26.04], [-9.67, 4.37, 26.24], [-4.3, 2.43, 35.73], [-5.82, 4.67, 35.73], [-6.79, 2.38, 35.85], [-7.58, 3.57, 33.83], [-5.97, 1.2, 33.83], [-3.46, 1.22, 33.9], [-4.24, 2.42, 31.88], [-5.81, 4.74, 31.88], [-6.74, 2.41, 31.88], [-7.57, 3.58, 29.94], [-5.93, 1.24, 29.92], [-3.4, 1.25, 29.92], [-4.23, 2.44, 27.97], [-5.8, 4.71, 28.02], [-6.73, 2.37, 27.93], [-7.39, 3.55, 25.98], [-6.05, 1.1, 25.85], [-3.51, 1.33, 25.97]], "relaxed_positions_A": [[-4.2, 3.04, 7.35], [-0.55, 3.97, 7.35], [-0.55, 2.41, 7.87], [-4.21, 4.59, 7.87], [-3.18, 3.44, 8.67], [-1.57, 3.57, 8.67], [-0.63, 5.17, 8.7], [-4.12, 1.84, 8.7], [-4.07, 4.7, 9.55], [-0.68, 2.31, 9.55], [-1.49, 6.45, 9.55], [-3.27, 0.56, 9.54], [-0.59, 4.02, 10.09], [-4.16, 2.99, 10.1], [-3.07, 5.89, 10.16], [-1.68, 1.13, 10.16], [-0.56, 6.93, 11.05], [-4.2, 0.08, 11.05], [-3.18, 1.53, 11.05], [-1.58, 5.48, 11.05], [-1.67, 1.17, 11.92], [-3.09, 5.85, 11.92], [-4.18, 2.99, 12.04], [-0.58, 4.03, 12.04], [-3.24, 0.52, 12.48], [-1.52, 6.5, 12.48], [-0.7, 2.33, 12.62], [-4.06, 4.69, 12.62], [-3.21, 3.44, 13.49], [-1.55, 3.58, 13.49], [-0.54, 5.06, 13.49], [-4.21, 1.96, 13.49], [-4.06, 4.69, 14.36], [-0.7, 2.33, 14.36], [-1.52, 6.5, 14.49], [-3.24, 0.52, 14.49], [-0.58, 4.03, 14.93], [-4.18, 2.99, 14.93], [-3.08, 5.84, 15.06], [-1.68, 1.18, 15.06], [-0.55, 6.95, 15.94], [-4.21, 0.07, 15.94], [-3.2, 1.55, 15.94], [-1.56, 5.47, 15.94], [-1.68, 1.18, 16.81], [-3.08, 5.84, 16.81], [-4.18, 2.99, 16.94], [-0.58, 4.03, 16.94], [-3.24, 0.52, 17.38], [-1.52, 6.5, 17.38], [-0.7, 2.33, 17.51], [-4.06, 4.69, 17.51], [-3.21, 3.44, 18.38], [-1.55, 3.58, 18.38], [-0.54, 5.06, 18.38], [-4.21, 1.96, 18.38], [-4.06, 4.69, 19.25], [-0.7, 2.33, 19.25], [-1.52, 6.5, 19.39], [-3.24, 0.52, 19.39], [-0.59, 4.02, 19.83], [-4.17, 2.99, 19.83], [-3.1, 5.85, 19.97], [-1.67, 1.17, 19.97], [-0.56, 6.94, 20.83], [-4.2, 0.09, 20.84], [-3.18, 1.54, 20.83], [-1.58, 5.48, 20.83], [-1.67, 1.14, 21.73], [-3.09, 5.89, 21.73], [-4.17, 3.02, 21.79], [-0.58, 4.0, 21.79], [-3.25, 0.58, 22.33], [-1.5, 6.45, 22.33], [-0.66, 2.27, 22.42], [-4.09, 4.74, 22.41], [-3.19, 3.48, 23.19], [-1.54, 3.53, 23.21], [-0.64, 5.15, 23.17], [-4.1, 1.9, 23.18], [-4.18, 4.75, 24.16], [-0.53, 2.27, 24.17], [-0.69, 3.99, 24.62], [-4.06, 3.06, 24.61], [-9.24, 3.04, 7.35], [-5.59, 3.97, 7.35], [-5.59, 2.41, 7.87], [-9.24, 4.59, 7.87], [-8.22, 3.44, 8.67], [-6.61, 3.57, 8.67], [-5.67, 5.17, 8.7], [-9.16, 1.84, 8.7], [-9.11, 4.7, 9.55], [-5.72, 2.31, 9.55], [-6.52, 6.45, 9.55], [-8.31, 0.56, 9.54], [-5.63, 4.02, 10.09], [-9.2, 2.99, 10.1], [-8.11, 5.89, 10.16], [-6.72, 1.13, 10.16], [-5.6, 6.93, 11.05], [-9.23, 0.08, 11.05], [-8.21, 1.53, 11.05], [-6.62, 5.48, 11.05], [-6.7, 1.17, 11.92], [-8.13, 5.85, 11.92], [-9.22, 2.99, 12.04], [-5.62, 4.03, 12.04], [-8.28, 0.52, 12.48], [-6.56, 6.5, 12.48], [-5.74, 2.33, 12.62], [-9.09, 4.69, 12.62], [-8.25, 3.44, 13.49], [-6.59, 3.58, 13.49], [-5.58, 5.06, 13.49], [-9.25, 1.96, 13.49], [-9.09, 4.69, 14.36], [-5.74, 2.33, 14.36], [-6.56, 6.5, 14.49], [-8.28, 0.52, 14.49], [-5.62, 4.03, 14.93], [-9.22, 2.99, 14.93], [-8.12, 5.84, 15.06], [-6.71, 1.18, 15.06], [-5.59, 6.95, 15.94], [-9.25, 0.07, 15.94], [-8.24, 1.55, 15.94], [-6.59, 5.47, 15.94], [-6.71, 1.18, 16.81], [-8.12, 5.84, 16.81], [-9.22, 2.99, 16.94], [-5.62, 4.03, 16.94], [-8.28, 0.52, 17.38], [-6.56, 6.5, 17.38], [-5.74, 2.33, 17.51], [-9.09, 4.69, 17.51], [-8.25, 3.44, 18.38], [-6.59, 3.58, 18.38], [-5.58, 5.06, 18.38], [-9.25, 1.96, 18.38], [-9.09, 4.69, 19.25], [-5.74, 2.33, 19.25], [-6.56, 6.5, 19.39], [-8.28, 0.52, 19.39], [-5.62, 4.02, 19.83], [-9.21, 2.99, 19.83], [-8.13, 5.85, 19.96], [-6.7, 1.17, 19.97], [-5.59, 6.94, 20.83], [-9.24, 0.08, 20.84], [-8.22, 1.54, 20.83], [-6.61, 5.48, 20.82], [-6.7, 1.13, 21.74], [-8.12, 5.88, 21.72], [-9.21, 3.0, 21.8], [-5.61, 4.0, 21.78], [-8.29, 0.57, 22.34], [-6.54, 6.44, 22.33], [-5.71, 2.28, 22.42], [-9.14, 4.73, 22.38], [-8.24, 3.49, 23.2], [-6.58, 3.55, 23.19], [-5.68, 5.12, 23.16], [-9.15, 1.87, 23.19], [-9.24, 4.85, 24.11], [-5.6, 2.32, 24.16], [-5.72, 4.0, 24.6], [-9.1, 3.03, 24.61], [-7.72, 0.13, 35.78], [-9.24, 2.37, 35.78], [-0.13, 0.09, 35.9], [-0.93, 1.28, 33.88], [-9.11, 5.92, 33.88], [-6.6, 5.95, 33.95], [-7.65, 0.12, 31.93], [-9.23, 2.44, 31.93], [-0.09, 0.11, 31.93], [-0.84, 1.3, 29.9], [-9.1, 5.96, 29.95], [-6.6, 5.98, 29.96], [-7.65, 0.16, 28.01], [-9.25, 2.48, 27.9], [-0.02, 0.07, 27.74], [-1.13, 1.14, 25.88], [-8.52, 6.24, 25.6], [-6.14, 5.79, 25.9], [-0.82, 4.81, 35.78], [-2.34, 7.05, 35.78], [-3.3, 4.77, 35.9], [-4.1, 5.96, 33.88], [-2.49, 3.58, 33.88], [0.02, 3.61, 33.95], [-0.75, 4.8, 31.93], [-2.6, 0.1, 31.93], [-3.26, 4.79, 31.93], [-4.07, 5.98, 29.97], [-2.5, 3.61, 29.98], [0.06, 3.58, 29.95], [-0.84, 4.87, 28.14], [-2.61, 0.13, 28.04], [-3.35, 4.88, 27.91], [-3.68, 6.05, 25.79], [-2.37, 3.59, 26.13], [-9.7, 4.37, 26.29], [-4.27, 2.47, 35.78], [-5.79, 4.71, 35.78], [-6.75, 2.43, 35.9], [-7.55, 3.62, 33.88], [-5.94, 1.24, 33.88], [-3.43, 1.27, 33.95], [-4.2, 2.46, 31.93], [-5.78, 4.78, 31.93], [-6.71, 2.45, 31.93], [-7.53, 3.62, 29.97], [-5.9, 1.28, 29.97], [-3.38, 1.29, 29.96], [-4.2, 2.49, 28.01], [-5.8, 4.77, 28.04], [-6.7, 2.39, 27.97], [-7.43, 3.56, 26.06], [-6.0, 1.12, 25.91], [-3.48, 1.35, 25.99]], "largest_force_eV_per_A": 0.012}, "notes_on_the_results": {"warnings": ["Alone, the slab of B has states deep in its gap, as a face that isn't fully reconstructed does. Its bare levels, the dipole and the work may therefore be far from a real surface's, and so may the line-up where the crystals hardly bond.", "The Fermi level has reached r²SCAN's own valence band, whose carriers hold it back, so the barriers are less sure. The edges are read just behind the relaxed atoms.", "A negative barrier's size isn't reliable, since the edges were corrected after the charge had settled, and the k-mesh misses the band's extremum. It means that there is little or no barrier, and that the other is about the gap."]}, "run_times": ["structure search with the learned potential PET-MAD and D3 (222 atoms): 633 s on 16 vCPUs (AMD EPYC).", "r²SCAN+rVV10 potentials and edges of a bulk crystal in our DFT code (12 atoms): 4 s on 16 vCPUs (AMD EPYC).", "HSE06 band edges of a bulk crystal in our DFT code (12 atoms): 7 s on 16 vCPUs (Intel Xeon).", "r²SCAN+rVV10 relaxation of a slab in our DFT code, 3 runs (54 to 222 atoms): 30 to 389 s each on 16 vCPUs (AMD EPYC, Intel Xeon).", "r²SCAN+rVV10 single point of a slab in our DFT code, 3 runs (54 to 222 atoms): 89 to 518 s each on 16 vCPUs (Intel Xeon)."]}